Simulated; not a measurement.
{"formula": "Cu5In2S7", "space_group": "C2", "property": "plasma frequency and Fermi velocity", "method": {"name": "r²SCAN", "program": "The DFT code and BoltzTraP2 26.3.1", "known_error": "In our tests on 28 metals, its plasma frequencies missed the measured ones by 13% in the median and were mostly too high, most of all in the magnets Fe and FeSn, at 1.7 and 2.6 times the measured."}, "notes": ["BoltzTraP2 interpolated the bands from 1640 irreducible k-points. The sums over the Fermi surface are at 300 K, without spin–orbit coupling. The plasma frequency is Drude's, unscreened. All electrons are taken to have one mean free path λ, which isn't calculated. Correlations that make electrons heavier are left out."], "values": {"plasma_frequency_eV": 2.76, "rms_fermi_velocity_1e5_m_per_s": 3.11, "resistivity_times_mean_free_path_1e-16_ohm_m2": 22.0, "lowest_plasma_frequency_eV": 2.56, "highest_plasma_frequency_eV": 2.93, "resistivity_times_mean_free_path_along_best_axis_1e-16_ohm_m2": 18.8, "resistivity_times_mean_free_path_along_worst_axis_1e-16_ohm_m2": 26.2}, "structure": {"cell": {"a": 12.04, "b": 5.379, "c": 8.492, "beta": 98.68}, "sites": [["Cu", "2a", 0, 0, 0], ["Cu", "4c", 0.1472, 0.998, 0.4236], ["Cu", "4c", 0.2146, 0.5011, 0.143], ["In", "4c", 0.0744, 0.5072, 0.7228], ["S", "2b", 0, 0.2196, 0.5], ["S", "4c", 0.0818, 0.7651, 0.2084], ["S", "4c", 0.148, 0.2299, 0.946], ["S", "4c", 0.2227, 0.7712, 0.6371]], "relaxed_in": "r²SCAN", "starting_structure": "a guess, made by putting other elements into another crystal's structure, and relaxing or resizing it with learned potentials"}, "ground_state": {"method": "r²SCAN", "program": "dft", "energy_above_hull_meV_per_atom": 2, "magnetic_order": "none"}, "notes_on_the_results": {"notes": ["The plasma frequency is 2.93 eV along b, 2.76 at 14° from the normal to the bc plane and 2.56 at 14° from c, with a root mean square of 2.76. On their own k-mesh, these sums have 0.58 states per eV and atom at the Fermi level.", "The resistivity times λ is 18.8 × 10⁻¹⁶ Ω m² along b, 22.3 at 20° from the normal to the bc plane and 26.2 at 20° from c, with a harmonic mean of 22.0."]}, "run_times": {"this_property": ["r²SCAN single point with band energies, 8 runs (14 atoms, 192 k-points): from 23 s (bands at 85 k-points) to 64 s (bands at 820 k-points) on 16 vCPUs (AMD EPYC), summing to 6.7 min.", "BoltzTraP2, band interpolation and Boltzmann transport, 4 runs (14 atoms, 5 bands): from 3 s (85 irreducible k-points) to 11 s (1,640 irreducible k-points) on 4 vCPUs (Intel Xeon), summing to 22 s.", "Together these used 1.8 vCPU-hours."]}}